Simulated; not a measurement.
{"subject": "Diffusion of Sb along the Σ5 (210)[001] symmetric tilt boundary of Rh (fcc)", "series": ["Solutes and the host's own atoms diffusing along the Σ5 (210)[001] symmetric tilt boundary of Rh (fcc), in which the moving element changes", "Diffusion of Sb along grain boundaries of Rh (fcc), in which the boundary changes", "Diffusion of Sb along the Σ5 (210)[001] symmetric tilt boundary of metals, in which the host changes"], "method": "Plane-wave PAW r²SCAN, at a cutoff of 450 eV, with no spin–orbit coupling, zero-point energy, tunnelling or entropy. The periodic cell has 150 sites and one defect, 8.5 Å from its images. Its size is fixed, as are the atoms at its second boundary, 13.1 Å away. The perfect crystal's cell has 108 sites, and meshes that are about as dense. A learned potential proposed the defect's forms and the hops between them, some of several atoms at once, within about 4.5 Å of the boundary. An optimiser of ours then relaxed on r²SCAN's forces the forms that might be lowest, and the forms and saddles of the lowest routes, aiming at 0.03 eV/Å, on 5 k-points and with a Gaussian smearing of 0.25 eV. Those runs had no spin. It passed by those of the host's hops that the potential, corrected by the case's DFT results, put about 0.3 eV or more under their route's top. Hops in which atoms pass from site to site in a ring round the cell were left out. Each relaxed hop was traced from end to end, in steps that move no atom by more than about 1 Å, so a short one may have no points but its ends and its top. No frequencies were calculated. Each energy is a single point on 25 k-points, with a search for lower electronic states, extrapolated from a smearing of 0.15 eV. There the program solves a few k-points and interpolates to the rest, and the search's trials take a coarser mesh. The other methods are such single points on r²SCAN's deciding structures, on 25 k-points, scaled to their own volume of Rh: PBEsol (360 eV, lengths × 0.9943) and RPBE (360 eV, lengths × 1.0142). Lengths, charges and moments are r²SCAN's. A route is a chain of hops that carries Sb on without end, at least partly along the named direction, and its migration barrier is its highest point over that defect's lowest form. A guest and its vacancy or extra atom travel together, within about half the cell's width, so routes on which they part are left out. Each activation energy counts from the lowest state in its own cell, so where the boundary binds the mover it can have a higher one than the crystal and still carry more. An activation energy adds the cost of forming that defect from the lowest state of Sb in the same cell, with the host's atoms taken from or given to the perfect crystal.", "known_errors": "In random cases without a gap, a second search, twice as hard and on another potential, changed the easiest direction's value by 0.03 eV on average (2% of the mean value), and by over 0.1 eV in 4 of 32, and the other direction's by 0.02 eV on average (1% of the mean value), and by over 0.1 eV in 3 of 32. In tests, mostly of metals' grain boundaries, a new search in a cell of about twice the area changed the easiest direction's value by 0.15 eV on average (8% of the mean value), and by over 0.1 eV in 7 of 12, and the other direction's by 0.13 eV on average (6% of the mean value), and by over 0.1 eV in 3 of 11. One ordered boundary or interface at 0 K isn't a real one, which is more disordered and has many routes.", "lab_check": "This sort missed its lab check, of activation energies in metals. Differences between guests in one metal were off by 0.41 eV, or 148% of their measured size. Differences between metals' self-diffusion were off by 0.50 eV, or 54% of their measured size. Most guests' measurements are of the triple product, which includes segregation, and were compared with the route's top over the guest in the perfect crystal. The median of three of our higher-energy boundaries stood for a polycrystal. Each was taken in its easiest direction, though a real polycrystal needs the harder ones too.", "clean_boundary": {"method": "r²SCAN", "crystal": "fcc", "sigma": 5, "disorientation_deg": 36.87, "energy_J_m2": 1.457, "excess_volume_A": 0.38, "work_of_separation_J_m2": 4.15, "roomiest_hole_radius_A": 2.2, "roomiest_hole_radius_in_the_bulk_A": 1.9, "repeat_in_coincidence_cells": 1, "found_by": "A search of 1,798 trials on interatomic potentials, ranked by the learned PET-MAD, varied the grains' slide, the boundary's number of atoms and its repeat, at the crystal's composition. r²SCAN relaxed the lowest candidates, and this is the lowest of those that ended soundly, or the simplest that ties with it."}, "in_the_perfect_crystal": [{"defect": "Sb on a site", "searched": {"PET-MAD": {"starts": 5, "forms": 1}, "r²SCAN": {"forms": 1}}, "forms": [{"form": "A", "Sb": {"neighbours_A": {"Rh": [2.73, 2.73, 2.73, 2.73, 2.73, 2.73, 2.73, 2.73, 2.73, 2.73, 2.73, 2.73]}, "next_atom_beyond_those_A": 3.8, "Voronoi_volume_A3": 14.3, "from_the_nearest_Rh_site_A": 0.0, "Bader_charge_e": 0.73}, "over_the_lowest_form_eV": {"r²SCAN": 0.0}}], "lowest_form_over_the_lowest_state_of_Sb_here_eV": {"r²SCAN": 0.0, "PBEsol": 0.0, "RPBE": 0.0}}, {"defect": "Sb in place of Rh, with one Rh vacancy", "searched": {"PET-MAD": {"starts": 20, "forms": 4, "paths": 9}, "r²SCAN": {"forms": 2, "paths": 3, "further_tops_looked_at": 1}}, "forms": [{"form": "A", "Sb": {"neighbours_A": {"Rh": [2.66, 2.66, 2.66, 2.66, 2.73, 2.73, 2.79, 2.79, 2.79, 2.79, 2.83]}, "next_atom_beyond_those_A": 3.68, "Voronoi_volume_A3": 15.7, "from_the_nearest_Rh_site_A": 0.14, "Bader_charge_e": 0.69}, "emptiest_Rh_site_before_it_was_emptied": {"neighbours_A": {"Rh": [2.69, 2.69, 2.69, 2.69, 2.69, 2.69, 2.69, 2.69, 2.69, 2.69, 2.69, 2.69]}, "next_atom_beyond_those_A": 3.8, "Voronoi_volume_A3": 13.7}, "nearest_atom_to_that_site_now_A": 2.55, "Sb_to_that_A": 2.55, "over_the_lowest_form_eV": {"r²SCAN": 0.0}}, {"form": "B", "Sb": {"neighbours_A": {"Rh": [2.72, 2.72, 2.72, 2.72, 2.72, 2.73, 2.73, 2.73, 2.73, 2.73, 2.75, 2.75]}, "next_atom_beyond_those_A": 3.79, "Voronoi_volume_A3": 14.4, "from_the_nearest_Rh_site_A": 0.01, "Bader_charge_e": 0.71}, "emptiest_Rh_site_before_it_was_emptied": {"neighbours_A": {"Rh": [2.69, 2.69, 2.69, 2.69, 2.69, 2.69, 2.69, 2.69, 2.69, 2.69, 2.69, 2.69]}, "next_atom_beyond_those_A": 3.8, "Voronoi_volume_A3": 13.7}, "nearest_atom_to_that_site_now_A": 2.61, "Sb_to_that_A": 4.65, "over_the_lowest_form_eV": {"r²SCAN": 0.41}}], "lowest_form_over_the_lowest_state_of_Sb_here_eV": {"r²SCAN": 1.39, "PBEsol": 1.6, "RPBE": 1.3}, "main_hops": [{"hop": 1, "between_forms": ["A", "A"], "atoms_that_move_A": [["Sb", 2.41]], "Sb_at_the_top": {"neighbours_A": {"Rh": [2.47, 2.47, 2.47, 2.47]}, "next_atom_beyond_those_A": 2.98, "Voronoi_volume_A3": 17.7, "Bader_charge_e": 0.8}, "top_over_its_two_ends_eV": {"r²SCAN": [0.91, 0.91]}, "top_over_the_lowest_form_eV": {"r²SCAN": 0.91}}, {"hop": 2, "between_forms": ["A", "B"], "atoms_that_move_A": [["Rh", 2.58]], "Rh_at_the_top": {"neighbours_A": {"Rh": [2.45, 2.46, 2.47, 2.49, 2.85, 2.89, 2.93, 2.97]}, "next_atom_beyond_those_A": 3.44, "Voronoi_volume_A3": 17.2, "Bader_charge_e": 0.07}, "top_over_its_two_ends_eV": {"r²SCAN": [1.96, 1.56]}, "top_over_the_lowest_form_eV": {"r²SCAN": 1.96}}], "lowest_route_in_any_direction": {"hops_in_a_repeat": 7, "repeat_A": 2.69, "highest_hop": 2, "migration_barrier_eV": {"r²SCAN": 1.96, "PBEsol": 2.1, "RPBE": 1.81}}}, {"defect": "Sb as an interstitial, or on a site beside an interstitial Rh atom", "not_calculated": "The learned potential put this defect's forms, and any routes that it found, over 1 eV above another's."}], "at_the_boundary": [{"defect": "Sb on a site", "searched": {"PET-MAD": {"starts": 27, "forms": 11}, "r²SCAN": {"forms": 3}}, "forms": [{"form": "A", "Sb": {"height_A": 1.24, "neighbours_A": {"Rh": [2.44, 2.62, 2.63, 2.63, 2.66, 2.66, 2.72, 2.78, 2.95, 2.96]}, "next_atom_beyond_those_A": 3.65, "Voronoi_volume_A3": 15.3, "from_the_nearest_Rh_site_A": 0.08, "Bader_charge_e": 0.71}, "over_the_lowest_form_eV": {"r²SCAN": 0.0}}, {"form": "B", "Sb": {"height_A": 1.16, "neighbours_A": {"Rh": [2.43, 2.61, 2.63, 2.63, 2.66, 2.66, 2.71, 2.82, 2.92, 2.92]}, "next_atom_beyond_those_A": 3.66, "Voronoi_volume_A3": 15.2, "from_the_nearest_Rh_site_A": 0.11, "Bader_charge_e": 0.7}, "over_the_lowest_form_eV": {"r²SCAN": 0.03}}], "lowest_form_over_the_lowest_state_of_Sb_here_eV": {"r²SCAN": 0.0, "PBEsol": 0.0, "RPBE": 0.0}}, {"defect": "Sb in place of Rh, with one Rh vacancy", "searched": {"PET-MAD": {"starts": 252, "forms": 225, "paths": 421}, "r²SCAN": {"forms": 18, "paths": 16, "further_tops_looked_at": 11}}, "forms": [{"form": "A", "Sb": {"height_A": 0.63, "neighbours_A": {"Rh": [2.64, 2.68, 2.68, 2.84, 2.84, 2.85, 2.91, 2.92, 3.1]}, "next_atom_beyond_those_A": 3.5, "Voronoi_volume_A3": 18.9, "from_the_nearest_Rh_site_A": 0.59, "Bader_charge_e": 0.6}, "emptiest_Rh_site_before_it_was_emptied": {"height_A": 1.15, "neighbours_A": {"Rh": [2.37, 2.58, 2.58, 2.6, 2.6, 2.65, 2.65, 2.78, 2.78, 2.85]}, "next_atom_beyond_those_A": 3.63, "Voronoi_volume_A3": 14.3}, "nearest_atom_to_that_site_now_A": 1.78, "Sb_to_that_A": 1.78, "over_the_lowest_form_eV": {"r²SCAN": 0.0}}, {"form": "B", "Sb": {"height_A": 1.16, "neighbours_A": {"Rh": [2.55, 2.65, 2.68, 2.79, 2.81, 2.86, 2.95, 2.99, 3.11, 3.15]}, "next_atom_beyond_those_A": 3.45, "Voronoi_volume_A3": 17.8, "from_the_nearest_Rh_site_A": 0.97, "Bader_charge_e": 0.63}, "emptiest_Rh_site_before_it_was_emptied": {"height_A": 1.22, "neighbours_A": {"Rh": [2.37, 2.59, 2.59, 2.6, 2.61, 2.64, 2.64, 2.79, 2.83, 2.83]}, "next_atom_beyond_those_A": 3.64, "Voronoi_volume_A3": 14.4}, "nearest_atom_to_that_site_now_A": 1.92, "Sb_to_that_A": 1.92, "over_the_lowest_form_eV": {"r²SCAN": 0.53}}, {"form": "C", "Sb": {"height_A": 1.24, "neighbours_A": {"Rh": [2.43, 2.6, 2.63, 2.63, 2.66, 2.66, 2.71, 2.78, 2.94, 2.95]}, "next_atom_beyond_those_A": 3.63, "Voronoi_volume_A3": 15.1, "from_the_nearest_Rh_site_A": 0.09, "Bader_charge_e": 0.72}, "emptiest_Rh_site_before_it_was_emptied": {"height_A": 1.15, "neighbours_A": {"Rh": [2.37, 2.58, 2.58, 2.6, 2.6, 2.65, 2.65, 2.78, 2.78, 2.85]}, "next_atom_beyond_those_A": 3.63, "Voronoi_volume_A3": 14.3}, "nearest_atom_to_that_site_now_A": 2.1, "Sb_to_that_A": 5.1, "over_the_lowest_form_eV": {"r²SCAN": 0.72}}, {"form": "D", "Sb": {"height_A": 1.25, "neighbours_A": {"Rh": [2.43, 2.6, 2.62, 2.62, 2.66, 2.69, 2.73, 2.77, 2.94, 2.94]}, "next_atom_beyond_those_A": 3.62, "Voronoi_volume_A3": 15.2, "from_the_nearest_Rh_site_A": 0.08, "Bader_charge_e": 0.7}, "emptiest_Rh_site_before_it_was_emptied": {"height_A": 1.22, "neighbours_A": {"Rh": [2.37, 2.59, 2.59, 2.6, 2.61, 2.64, 2.64, 2.79, 2.83, 2.83]}, "next_atom_beyond_those_A": 3.64, "Voronoi_volume_A3": 14.4}, "nearest_atom_to_that_site_now_A": 2.11, "Sb_to_that_A": 4.59, "over_the_lowest_form_eV": {"r²SCAN": 0.73}}, {"form": "E", "Sb": {"height_A": 1.25, "neighbours_A": {"Rh": [2.43, 2.59, 2.62, 2.64, 2.65, 2.67, 2.72, 2.78, 2.93, 2.94]}, "next_atom_beyond_those_A": 3.64, "Voronoi_volume_A3": 15.1, "from_the_nearest_Rh_site_A": 0.09, "Bader_charge_e": 0.7}, "emptiest_Rh_site_before_it_was_emptied": {"height_A": 1.22, "neighbours_A": {"Rh": [2.37, 2.59, 2.59, 2.6, 2.61, 2.64, 2.64, 2.79, 2.83, 2.83]}, "next_atom_beyond_those_A": 3.64, "Voronoi_volume_A3": 14.4}, "nearest_atom_to_that_site_now_A": 2.11, "Sb_to_that_A": 3.79, "over_the_lowest_form_eV": {"r²SCAN": 0.76}}, {"form": "F", "Sb": {"height_A": 1.7, "neighbours_A": {"Rh": [2.67, 2.68, 2.69, 2.71, 2.72, 2.77, 2.8, 2.83, 2.87, 2.87, 2.88]}, "next_atom_beyond_those_A": 3.51, "Voronoi_volume_A3": 15.9, "from_the_nearest_Rh_site_A": 0.17, "Bader_charge_e": 0.65}, "emptiest_Rh_site_before_it_was_emptied": {"height_A": 1.22, "neighbours_A": {"Rh": [2.37, 2.59, 2.59, 2.6, 2.61, 2.64, 2.64, 2.79, 2.83, 2.83]}, "next_atom_beyond_those_A": 3.64, "Voronoi_volume_A3": 14.4}, "nearest_atom_to_that_site_now_A": 2.11, "Sb_to_that_A": 4.58, "over_the_lowest_form_eV": {"r²SCAN": 1.07}}], "lowest_form_over_the_lowest_state_of_Sb_here_eV": {"r²SCAN": 0.5, "PBEsol": 0.5, "RPBE": 0.44}, "main_hops": [{"hop": 1, "between_forms": ["E", "B"], "atoms_that_move_A": [["Rh", 2.69], ["Sb", 1.86]], "Sb_at_the_top": {"height_A": 1.26, "neighbours_A": {"Rh": [2.46, 2.53, 2.61, 2.65, 2.69, 2.69, 2.9, 2.98, 3.01]}, "next_atom_beyond_those_A": 3.32, "Voronoi_volume_A3": 16.2, "Bader_charge_e": 0.68}, "top_over_its_two_ends_eV": {"r²SCAN": [0.57, 0.8]}, "top_over_the_lowest_form_eV": {"r²SCAN": 1.33}}, {"hop": 2, "between_forms": ["D", "B"], "atoms_that_move_A": [["Rh", 2.35], ["Sb", 1.87]], "Sb_at_the_top": {"height_A": 1.24, "neighbours_A": {"Rh": [2.49, 2.54, 2.55, 2.6, 2.62, 2.82, 2.89]}, "next_atom_beyond_those_A": 3.2, "Voronoi_volume_A3": 16.5, "Bader_charge_e": 0.71}, "top_over_its_two_ends_eV": {"r²SCAN": [0.68, 0.88]}, "top_over_the_lowest_form_eV": {"r²SCAN": 1.4}}, {"hop": 3, "between_forms": ["C", "A"], "atoms_that_move_A": [["Rh", 2.6], ["Rh", 2.54]], "Rh_at_the_top": {"height_A": 1.05, "neighbours_A": {"Rh": [2.46, 2.47, 2.49, 2.61, 2.62, 2.68, 2.79]}, "next_atom_beyond_those_A": 3.1, "Voronoi_volume_A3": 15.7, "Bader_charge_e": 0.01}, "top_over_its_two_ends_eV": {"r²SCAN": [0.75, 1.47]}, "top_over_the_lowest_form_eV": {"r²SCAN": 1.47}}, {"hop": 4, "between_forms": ["B", "one that isn't listed"], "atoms_that_move_A": [["Rh", 2.73], ["Rh", 2.6], ["Sb", 0.92]], "Sb_at_the_top": {"height_A": 1.63, "neighbours_A": {"Rh": [2.63, 2.7, 2.72, 2.74, 2.75, 2.79, 2.84, 2.95, 2.97]}, "next_atom_beyond_those_A": 3.29, "Voronoi_volume_A3": 17.7, "Bader_charge_e": 0.62}, "top_over_the_lowest_form_eV": {"r²SCAN": 1.48}}, {"hop": 5, "between_forms": ["one that isn't listed", "one that isn't listed"], "atoms_that_move_A": [["Rh", 2.28]], "Rh_at_the_top": {"height_A": 1.84, "neighbours_A": {"Rh": [2.44, 2.48, 2.51, 2.54, 2.63, 2.87, 2.88, 2.95]}, "next_atom_beyond_those_A": 3.38, "Voronoi_volume_A3": 16.5, "Bader_charge_e": 0.03}, "top_over_the_lowest_form_eV": {"r²SCAN": 1.83}}, {"hop": 6, "between_forms": ["F", "B"], "atoms_that_move_A": [["Rh", 2.59], ["Rh", 2.58], ["Sb", 0.87]], "Sb_at_the_top": {"height_A": 1.7, "neighbours_A": {"Rh": [2.64, 2.66, 2.72, 2.75, 2.75, 2.79, 2.8, 2.86, 2.87, 2.9, 3.08]}, "next_atom_beyond_those_A": 3.52, "Voronoi_volume_A3": 16.5, "Bader_charge_e": 0.63}, "top_over_its_two_ends_eV": {"r²SCAN": [0.86, 1.41]}, "top_over_the_lowest_form_eV": {"r²SCAN": 1.93}}], "lowest_route_along_[001]": {"hops_in_a_repeat": 8, "repeat_A": {"[001]": 3.8, "[1-20]": 0.0}, "highest_hop": 4, "migration_barrier_eV": {"r²SCAN": 1.48, "PBEsol": 1.62, "RPBE": 1.38}}, "lowest_route_along_[1-20]": {"hops_in_a_repeat": 10, "repeat_A": {"[001]": 1.9, "[1-20]": 4.25}, "highest_hop": 6, "migration_barrier_eV": {"r²SCAN": 1.93, "PBEsol": 2.07, "RPBE": 1.78}}}, {"defect": "Sb as an interstitial, or on a site beside an interstitial Rh atom", "searched": {"PET-MAD": {"starts": 152, "forms": 45, "paths": 788}, "r²SCAN": {"forms": 13, "paths": 9, "further_tops_looked_at": 6}}, "forms": [{"form": "A", "Sb": {"height_A": 1.24, "neighbours_A": {"Rh": [2.46, 2.64, 2.66, 2.66, 2.66, 2.67, 2.69, 2.69, 2.98, 2.98]}, "next_atom_beyond_those_A": 3.7, "Voronoi_volume_A3": 15.4, "from_the_nearest_Rh_site_A": 0.06, "Bader_charge_e": 0.7}, "Rh_atom_farthest_off_a_site": {"height_A": 0.09, "neighbours_A": {"Rh": [2.37, 2.39, 2.49, 2.49, 2.51, 2.52, 2.56, 2.7, 2.71]}, "next_atom_beyond_those_A": 3.05, "Voronoi_volume_A3": 12.6, "from_the_nearest_Rh_site_A": 2.07}, "Sb_to_that_A": 3.81, "host_atoms_well_off_their_sites": 1, "over_the_lowest_form_eV": {"r²SCAN": 0.0}}, {"form": "B", "Sb": {"height_A": 1.16, "neighbours_A": {"Rh": [2.46, 2.64, 2.66, 2.66, 2.67, 2.7, 2.7, 2.7, 2.95, 2.96]}, "next_atom_beyond_those_A": 3.7, "Voronoi_volume_A3": 15.4, "from_the_nearest_Rh_site_A": 0.07, "Bader_charge_e": 0.69}, "Rh_atom_farthest_off_a_site": {"height_A": 0.04, "neighbours_A": {"Rh": [2.37, 2.38, 2.5, 2.5, 2.51, 2.51, 2.56, 2.7, 2.7]}, "next_atom_beyond_those_A": 3.15, "Voronoi_volume_A3": 12.6, "from_the_nearest_Rh_site_A": 2.07}, "Sb_to_that_A": 3.75, "host_atoms_well_off_their_sites": 1, "over_the_lowest_form_eV": {"r²SCAN": 0.05}}, {"form": "C", "Sb": {"height_A": 1.23, "neighbours_A": {"Rh": [2.46, 2.65, 2.66, 2.66, 2.66, 2.67, 2.71, 2.77, 2.88, 2.96]}, "next_atom_beyond_those_A": 3.63, "Voronoi_volume_A3": 15.4, "from_the_nearest_Rh_site_A": 0.07, "Bader_charge_e": 0.69}, "Rh_atom_farthest_off_a_site": {"height_A": 0.09, "neighbours_A": {"Rh": [2.37, 2.39, 2.48, 2.48, 2.51, 2.51, 2.57, 2.65, 2.69]}, "next_atom_beyond_those_A": 3.07, "Voronoi_volume_A3": 12.5, "from_the_nearest_Rh_site_A": 2.07}, "Sb_to_that_A": 5.38, "host_atoms_well_off_their_sites": 1, "over_the_lowest_form_eV": {"r²SCAN": 0.07}}, {"form": "D", "Sb": {"height_A": 1.23, "neighbours_A": {"Rh": [2.5, 2.51, 2.53, 2.57, 2.64, 2.68, 2.78, 2.79, 2.89, 3.12]}, "next_atom_beyond_those_A": 3.24, "Voronoi_volume_A3": 14.9, "from_the_nearest_Rh_site_A": 0.3, "Bader_charge_e": 0.75}, "Rh_atom_farthest_off_a_site": {"height_A": 0.16, "neighbours_A": {"Rh": [2.36, 2.41, 2.49, 2.54, 2.57, 2.59, 2.74, 2.76, 2.94], "Sb": [2.53]}, "next_atom_beyond_those_A": 3.33, "Voronoi_volume_A3": 12.9, "from_the_nearest_Rh_site_A": 2.02}, "Sb_to_that_A": 2.53, "host_atoms_well_off_their_sites": 1, "over_the_lowest_form_eV": {"r²SCAN": 0.24}}, {"form": "E", "Sb": {"height_A": 0.05, "neighbours_A": {"Rh": [2.72, 2.73, 2.76, 2.76, 2.79, 2.84, 2.91, 2.92, 2.93, 2.98, 3.07, 3.11, 3.13]}, "next_atom_beyond_those_A": 3.67, "Voronoi_volume_A3": 17.0, "from_the_nearest_Rh_site_A": 0.15, "Bader_charge_e": 0.6}, "Rh_atom_farthest_off_a_site": {"height_A": 0.07, "neighbours_A": {"Rh": [2.38, 2.39, 2.49, 2.51, 2.52, 2.53, 2.6, 2.73], "Sb": [2.72]}, "next_atom_beyond_those_A": 3.12, "Voronoi_volume_A3": 12.9, "from_the_nearest_Rh_site_A": 2.05}, "Sb_to_that_A": 2.72, "host_atoms_well_off_their_sites": 1, "over_the_lowest_form_eV": {"r²SCAN": 0.45}}, {"form": "F", "Sb": {"height_A": 0.07, "neighbours_A": {"Rh": [2.4, 2.41, 2.54, 2.54, 2.55, 2.55, 2.6, 2.76, 2.76]}, "next_atom_beyond_those_A": 3.13, "Voronoi_volume_A3": 13.2, "from_the_nearest_Rh_site_A": 2.06, "Bader_charge_e": 0.77}, "over_the_lowest_form_eV": {"r²SCAN": 0.66}}, {"form": "G", "Sb": {"height_A": 1.21, "neighbours_A": {"Rh": [2.48, 2.56, 2.6, 2.6, 2.62, 2.67, 2.86, 2.89, 3.1]}, "next_atom_beyond_those_A": 3.31, "Voronoi_volume_A3": 16.0, "from_the_nearest_Rh_site_A": 0.76, "Bader_charge_e": 0.7}, "Rh_atom_farthest_off_a_site": {"height_A": 0.09, "neighbours_A": {"Rh": [2.34, 2.44, 2.5, 2.55, 2.56, 2.59, 2.72, 2.8], "Sb": [2.6]}, "next_atom_beyond_those_A": 3.05, "Voronoi_volume_A3": 13.2, "from_the_nearest_Rh_site_A": 2.01}, "Sb_to_that_A": 2.6, "host_atoms_well_off_their_sites": 2, "over_the_lowest_form_eV": {"r²SCAN": 0.81}}], "lowest_form_over_the_lowest_state_of_Sb_here_eV": {"r²SCAN": 1.14, "PBEsol": 1.19, "RPBE": 1.02}, "main_hops": [{"hop": 1, "between_forms": ["F", "D"], "atoms_that_move_A": [["Rh", 2.14], ["Sb", 2.1]], "Sb_at_the_top": {"height_A": 0.39, "neighbours_A": {"Rh": [2.41, 2.51, 2.53, 2.58, 2.61, 2.64, 2.69, 2.78, 2.86]}, "next_atom_beyond_those_A": 3.2, "Voronoi_volume_A3": 14.3, "Bader_charge_e": 0.76}, "top_over_its_two_ends_eV": {"r²SCAN": [0.41, 0.83]}, "top_over_the_lowest_form_eV": {"r²SCAN": 1.08}}, {"hop": 2, "between_forms": ["one that isn't listed", "one that isn't listed"], "atoms_that_move_A": [["Rh", 1.72], ["Sb", 1.42], ["Rh", 1.37]], "Sb_at_the_top": {"height_A": 1.03, "neighbours_A": {"Rh": [2.51, 2.53, 2.54, 2.54, 2.67, 2.74, 2.76, 2.9, 2.97]}, "next_atom_beyond_those_A": 3.15, "Voronoi_volume_A3": 15.4, "Bader_charge_e": 0.74}, "top_over_the_lowest_form_eV": {"r²SCAN": 1.08}}, {"hop": 3, "between_forms": ["G", "G"], "atoms_that_move_A": [["Rh", 2.11], ["Rh", 2.11]], "Rh_at_the_top": {"height_A": 0.72, "neighbours_A": {"Rh": [2.44, 2.52, 2.57, 2.58, 2.66, 2.92, 2.93, 2.96, 3.15], "Sb": [2.57]}, "next_atom_beyond_those_A": 3.51, "Voronoi_volume_A3": 15.3, "Bader_charge_e": -0.11}, "top_over_its_two_ends_eV": {"r²SCAN": [0.35, 0.35]}, "top_over_the_lowest_form_eV": {"r²SCAN": 1.16}}, {"hop": 4, "between_forms": ["F", "E"], "atoms_that_move_A": [["Rh", 2.46], ["Sb", 2.36]], "Sb_at_the_top": {"height_A": 0.07, "neighbours_A": {"Rh": [2.46, 2.47, 2.47, 2.55, 2.55, 2.81, 2.82, 2.83, 2.88]}, "next_atom_beyond_those_A": 3.37, "Voronoi_volume_A3": 15.1, "Bader_charge_e": 0.8}, "top_over_its_two_ends_eV": {"r²SCAN": [1.07, 1.28]}, "top_over_the_lowest_form_eV": {"r²SCAN": 1.74}}], "lowest_route_along_[001]": {"hops_in_a_repeat": 13, "repeat_A": {"[001]": 3.8, "[1-20]": 0.0}, "highest_hop": 3, "migration_barrier_eV": {"r²SCAN": 1.16, "PBEsol": 1.25, "RPBE": 1.07}}, "lowest_route_along_[1-20]": {"hops_in_a_repeat": 2, "repeat_A": {"[001]": 1.9, "[1-20]": 4.25}, "highest_hop": 4, "migration_barrier_eV": {"r²SCAN": 1.74, "PBEsol": 1.84, "RPBE": 1.57}}}], "result": {"in the perfect crystal": {"carried_in_r²SCAN_by": "Sb in place of Rh, with one Rh vacancy", "activation_energy_eV": {"r²SCAN": 3.36, "PBEsol": 3.7, "RPBE": 3.11}}, "along [001]": {"carried_in_r²SCAN_by": "Sb in place of Rh, with one Rh vacancy", "activation_energy_eV": {"r²SCAN": 1.98, "PBEsol": 2.12, "RPBE": 1.82}}, "along [1-20]": {"carried_in_r²SCAN_by": "Sb in place of Rh, with one Rh vacancy", "activation_energy_eV": {"r²SCAN": 2.44, "PBEsol": 2.57, "RPBE": 2.22}}, "segregation_energy_eV_negative_if_bound": {"r²SCAN": -0.76, "PBEsol": -0.8, "RPBE": -0.71}, "easiest_top_over_the_lowest_state_in_the_perfect_crystal_eV": {"r²SCAN": 1.23, "PBEsol": 1.32, "RPBE": 1.1}, "easiest_direction_less_the_perfect_crystal_eV": {"r²SCAN": -1.38, "PBEsol": -1.58, "RPBE": -1.3}, "agreement": "The methods agree on the sign. In r²SCAN, PBEsol and RPBE the activation energy is lower along the boundary. They span 0.28 eV, or 18% of the largest.", "with_the_segregation_energy_counted": {"about": "That difference plus the segregation energy is the change in the activation energy of the flux of Sb, while it's dilute and in equilibrium with the perfect crystal. A strongly bound one soon fills its sites, and then gains less.", "easiest_direction_less_the_perfect_crystal_eV": {"r²SCAN": -2.13, "PBEsol": -2.37, "RPBE": -2.01}, "agreement": "The methods agree on the sign. In r²SCAN, PBEsol and RPBE that flux has a lower activation energy along the boundary. They span 0.36 eV, or 15% of the largest."}, "log10_rates": {"about": "The common logarithm of (kT/h) exp(−E/kT), per second, with that activation energy as E. The prefactor is assumed, and entropies and correlation are left out, so it may be off by a few powers of ten.", "at_100_C": {"easiest direction": {"r²SCAN": -13.9, "PBEsol": -15.7, "RPBE": -11.7, "spread": 4.0}, "perfect crystal": {"r²SCAN": -32.5, "PBEsol": -37.1, "RPBE": -29.1, "spread": 8.0}}, "at_400_C": {"easiest direction": {"r²SCAN": -1.7, "PBEsol": -2.7, "RPBE": -0.5, "spread": 2.2}, "perfect crystal": {"r²SCAN": -12.0, "PBEsol": -14.6, "RPBE": -10.1, "spread": 4.5}}}}, "structures": {"of": "Sb in place of Rh, with one Rh vacancy, at the boundary, relaxed in r²SCAN", "cell_A": [[9.5016, -4.2492, 0.0], [0.0, 8.4984, 0.0], [0.0, 0.0, 26.248]], "boundary_at_z_A": 13.12, "symbols": "Rh Rh Rh Rh Rh Rh Rh Rh Rh Rh Rh Rh Rh Rh Rh Rh Rh Rh Rh Rh Rh Rh Rh Rh Rh Rh Rh Rh Rh Rh Rh Rh Rh Rh Rh Rh Rh Rh Rh Rh Rh Rh Rh Rh Rh Rh Rh Rh Rh Rh Rh Rh Rh Rh Rh Rh Rh Rh Rh Rh Rh Rh Rh Rh Rh Rh Rh Rh Rh Rh Rh Rh Rh Rh Rh Rh Rh Rh Rh Rh Rh Rh Rh Rh Rh Rh Rh Rh Rh Rh Rh Rh Rh Rh Rh Rh Rh Rh Rh Rh Rh Rh Rh Rh Rh Rh Rh Rh Rh Rh Rh Rh Rh Rh Rh Rh Rh Rh Rh Rh Rh Rh Rh Rh Rh Rh Rh Rh Rh Rh Rh Rh Rh Rh Rh Rh Rh Rh Rh Rh Rh Rh Rh Rh Rh Rh Rh Rh Sb", "lowest_form_A": [[0.95, 2.61, 1.15], [2.85, 0.88, 1.79], [2.85, 0.83, 24.38], [0.95, 2.54, 25.02], [0.95, 0.02, 26.21], [4.75, 2.61, 1.15], [6.65, 0.88, 1.79], [6.65, 0.83, 24.38], [4.75, 2.54, 25.02], [4.75, 0.02, 26.21], [2.85, 6.86, 1.15], [4.75, 5.13, 1.79], [4.75, 5.08, 24.38], [2.85, 6.79, 25.02], [2.85, 4.27, 26.21], [8.55, 2.61, 1.15], [10.45, 0.88, 1.79], [10.45, 0.83, 24.38], [8.55, 2.54, 25.02], [8.55, 0.02, 26.21], [6.65, 6.86, 1.15], [8.55, 5.13, 1.79], [8.55, 5.08, 24.38], [6.65, 6.79, 25.02], [6.65, 4.27, 26.21], [-0.95, 3.43, 2.7], [0.95, 1.71, 3.58], [2.85, 0.03, 4.39], [-0.95, 2.57, 5.26], [0.95, 0.88, 6.14], [0.95, 3.43, 6.94], [2.85, 1.74, 7.83], [0.95, 0.05, 8.69], [0.95, 2.6, 9.53], [2.82, 0.88, 10.41], [-0.96, 3.43, 11.28], [0.95, 4.28, 13.12], [-0.96, 3.38, 14.92], [2.8, 0.85, 15.75], [0.95, 2.54, 16.62], [-0.95, 4.23, 17.48], [2.84, 1.69, 18.34], [0.95, 3.38, 19.22], [0.95, 0.83, 20.02], [-0.95, 2.52, 20.9], [0.95, 4.21, 21.76], [0.95, 1.65, 22.58], [-0.95, 3.38, 23.46], [2.85, 3.43, 2.7], [4.75, 1.71, 3.58], [6.65, 0.03, 4.39], [2.85, 2.57, 5.26], [4.75, 0.88, 6.13], [4.76, 3.44, 6.94], [6.66, 1.74, 7.8], [4.75, 0.04, 8.67], [4.75, 2.6, 9.48], [6.65, 0.88, 10.35], [2.86, 3.43, 11.28], [4.76, 1.71, 11.91], [4.78, 4.24, 13.09], [4.74, 1.66, 14.28], [2.86, 3.38, 14.92], [6.65, 0.83, 15.82], [4.75, 2.54, 16.69], [2.85, 4.23, 17.48], [6.66, 1.69, 18.37], [4.76, 3.39, 19.23], [4.75, 0.83, 20.03], [2.85, 2.52, 20.9], [4.75, 4.22, 21.78], [4.75, 1.66, 22.58], [2.85, 3.38, 23.46], [0.95, 7.68, 2.7], [2.85, 5.96, 3.58], [4.75, 4.28, 4.39], [0.95, 6.82, 5.26], [2.85, 5.12, 6.14], [2.85, 7.69, 6.92], [4.75, 5.99, 7.8], [2.85, 4.28, 8.69], [2.85, 6.86, 9.47], [4.76, 5.13, 10.35], [0.95, 7.65, 11.24], [2.87, 5.96, 11.91], [2.9, 8.47, 13.1], [2.86, 5.9, 14.27], [0.95, 7.65, 14.92], [4.75, 5.08, 15.82], [2.84, 6.81, 16.69], [0.95, 8.5, 17.46], [4.75, 5.94, 18.37], [2.85, 7.64, 19.24], [2.85, 5.07, 20.02], [0.95, 6.77, 20.91], [2.85, 8.47, 21.78], [2.85, 5.9, 22.58], [0.95, 7.63, 23.47], [6.65, 3.43, 2.7], [8.55, 1.71, 3.58], [10.45, 0.02, 4.4], [6.65, 2.57, 5.25], [8.55, 0.88, 6.14], [8.55, 3.44, 6.92], [10.45, 1.74, 7.81], [8.55, 0.03, 8.69], [8.56, 2.61, 9.47], [10.45, 0.87, 10.37], [6.65, 3.43, 11.25], [8.53, 1.71, 11.91], [8.51, 4.22, 13.11], [8.54, 1.65, 14.27], [6.65, 3.39, 14.92], [10.45, 0.82, 15.8], [8.56, 2.56, 16.69], [6.66, 4.24, 17.49], [10.45, 1.69, 18.36], [8.56, 3.39, 19.24], [8.55, 0.82, 20.02], [6.65, 2.52, 20.91], [8.55, 4.22, 21.78], [8.55, 1.65, 22.58], [6.65, 3.38, 23.47], [4.75, 7.68, 2.7], [6.65, 5.96, 3.58], [8.55, 4.28, 4.39], [4.75, 6.82, 5.25], [6.65, 5.13, 6.13], [6.64, 7.69, 6.94], [8.56, 5.99, 7.83], [6.66, 4.29, 8.67], [6.66, 6.85, 9.48], [8.58, 5.13, 10.41], [4.75, 7.68, 11.25], [6.64, 5.96, 11.91], [6.63, 8.49, 13.09], [6.66, 5.91, 14.28], [4.75, 7.64, 14.92], [8.6, 5.1, 15.75], [6.65, 6.79, 16.69], [4.74, 8.49, 17.49], [8.56, 5.94, 18.34], [6.64, 7.64, 19.23], [6.66, 5.08, 20.03], [4.75, 6.77, 20.91], [6.65, 8.47, 21.78], [6.65, 5.9, 22.58], [4.75, 7.63, 23.47], [0.95, 1.71, 12.49]], "top_of_the_easiest_route_A": [[0.95, 2.61, 1.15], [2.85, 0.88, 1.79], [2.85, 0.83, 24.38], [0.95, 2.54, 25.02], [0.95, 0.02, 26.21], [4.75, 2.61, 1.15], [6.65, 0.88, 1.79], [6.65, 0.83, 24.38], [4.75, 2.54, 25.02], [4.75, 0.02, 26.21], [2.85, 6.86, 1.15], [4.75, 5.13, 1.79], [4.75, 5.08, 24.38], [2.85, 6.79, 25.02], [2.85, 4.27, 26.21], [8.55, 2.61, 1.15], [10.45, 0.88, 1.79], [10.45, 0.83, 24.38], [8.55, 2.54, 25.02], [8.55, 0.02, 26.21], [6.65, 6.86, 1.15], [8.55, 5.13, 1.79], [8.55, 5.08, 24.38], [6.65, 6.79, 25.02], [6.65, 4.27, 26.21], [-0.95, 3.43, 2.69], [0.95, 1.71, 3.59], [2.85, 0.02, 4.38], [-0.95, 2.57, 5.26], [0.95, 0.88, 6.14], [0.95, 3.42, 6.94], [2.86, 1.73, 7.8], [0.96, 0.02, 8.75], [0.95, 2.53, 9.53], [2.94, 0.92, 10.3], [0.99, 4.32, 13.09], [0.98, 1.67, 13.96], [-0.94, 3.4, 14.87], [2.81, 0.86, 15.78], [0.94, 2.56, 16.62], [-0.94, 4.25, 17.47], [2.83, 1.7, 18.35], [0.94, 3.39, 19.22], [0.94, 0.83, 20.02], [-0.95, 2.53, 20.91], [0.95, 4.22, 21.77], [0.95, 1.66, 22.58], [-0.95, 3.38, 23.47], [2.85, 3.43, 2.7], [4.75, 1.71, 3.58], [6.65, 0.02, 4.38], [2.86, 2.57, 5.26], [4.77, 0.88, 6.13], [4.76, 3.43, 6.92], [6.67, 1.72, 7.82], [4.78, 0.03, 8.66], [4.78, 2.61, 9.48], [6.72, 0.85, 10.45], [2.85, 3.43, 11.3], [4.77, 1.73, 11.9], [4.75, 4.26, 13.12], [4.76, 1.69, 14.29], [2.84, 3.39, 14.85], [6.66, 0.84, 15.81], [4.74, 2.57, 16.7], [2.82, 4.24, 17.46], [6.65, 1.7, 18.36], [4.74, 3.4, 19.23], [4.74, 0.84, 20.03], [2.85, 2.53, 20.91], [4.75, 4.22, 21.78], [4.75, 1.66, 22.58], [2.85, 3.38, 23.47], [0.95, 7.68, 2.7], [2.85, 5.96, 3.58], [4.75, 4.27, 4.38], [0.96, 6.82, 5.26], [2.86, 5.12, 6.14], [2.86, 7.69, 6.92], [4.74, 5.98, 7.79], [2.86, 4.25, 8.67], [2.86, 6.85, 9.44], [4.7, 5.12, 10.39], [1.05, 8.73, 11.72], [2.67, 6.12, 11.87], [3.06, 8.49, 13.22], [2.9, 5.92, 14.26], [0.93, 7.66, 14.8], [4.73, 5.09, 15.84], [2.82, 6.82, 16.68], [0.94, 8.5, 17.46], [4.74, 5.95, 18.37], [2.84, 7.64, 19.23], [2.84, 5.08, 20.02], [0.95, 6.77, 20.9], [2.85, 8.47, 21.78], [2.85, 5.91, 22.58], [0.95, 7.63, 23.46], [6.66, 3.43, 2.7], [8.56, 1.7, 3.59], [10.45, 0.02, 4.4], [6.66, 2.57, 5.25], [8.55, 0.88, 6.13], [8.56, 3.43, 6.96], [10.46, 1.73, 7.81], [8.54, 0.02, 8.66], [8.57, 2.56, 9.52], [10.47, 0.8, 10.29], [6.71, 3.4, 11.3], [9.4, 2.34, 11.96], [8.38, 4.39, 13.2], [8.46, 1.67, 14.13], [6.62, 3.4, 14.92], [10.43, 0.86, 15.76], [8.55, 2.56, 16.63], [6.66, 4.25, 17.49], [10.44, 1.7, 18.34], [8.55, 3.39, 19.22], [8.55, 0.83, 20.02], [6.65, 2.52, 20.91], [8.55, 4.22, 21.77], [8.55, 1.66, 22.58], [6.65, 3.38, 23.47], [4.75, 7.68, 2.7], [6.66, 5.96, 3.58], [8.56, 4.27, 4.4], [4.75, 6.82, 5.24], [6.65, 5.12, 6.14], [6.65, 7.68, 6.92], [8.55, 5.98, 7.82], [6.65, 4.26, 8.69], [6.61, 6.83, 9.46], [8.51, 5.14, 10.34], [4.72, 7.68, 11.26], [6.58, 5.94, 11.92], [6.54, 8.47, 13.13], [6.6, 5.95, 14.32], [4.76, 7.64, 15.0], [8.58, 5.12, 15.77], [6.66, 6.82, 16.72], [4.73, 8.5, 17.51], [8.56, 5.95, 18.36], [6.64, 7.65, 19.24], [6.65, 5.08, 20.02], [4.75, 6.77, 20.91], [6.65, 8.48, 21.78], [6.65, 5.91, 22.58], [4.75, 7.63, 23.47], [-0.9, 3.43, 11.5]]}, "run_times": ["search for forms and paths on the learned potential PET-MAD, 27 runs (107 to 151 atoms): 2 to 3,250 s each on 8 vCPUs (AMD EPYC, AMD EPYC 9755, Intel Xeon).", "search for forms and paths on the learned potential PET-MAD, 3 runs (149 to 151 atoms): 38 to 7,921 s each on 16 vCPUs (AMD EPYC, AMD EPYC 9755).", "force constants on the learned potential PET-MAD, from which DFT's optimiser starts, 23 runs (149 to 151 atoms): 40 to 241 s each on 8 vCPUs (AMD EPYC, AMD EPYC 9755, Intel Xeon).", "r²SCAN relaxations of forms, paths and saddles in the DFT code, 28 runs (149 to 151 atoms): 11 to 156 s each on one H100.", "r²SCAN single point, with a search for lower electronic states, in the DFT code, 30 runs (107 to 151 atoms): 33 to 78 s each on one H100.", "PBEsol stresses of the perfect crystal, for its lattice, in the DFT code (1 atoms): 6 s on 16 vCPUs (AMD EPYC).", "PBEsol single point, with a search for lower electronic states, in the DFT code, 10 runs (149 to 151 atoms): 26 to 37 s each on one H100.", "RPBE stresses of the perfect crystal, for its lattice, in the DFT code (1 atoms): 5 s on 16 vCPUs (AMD EPYC).", "RPBE single point, with a search for lower electronic states, in the DFT code, 10 runs (149 to 151 atoms): 27 to 32 s each on one H100.", "r²SCAN single point, with a search for lower electronic states, in the DFT code, 2 runs (108 to 150 atoms): 39 to 61 s each on one H200.", "PBEsol single point, with a search for lower electronic states, in the DFT code (150 atoms): 33 s on one H200.", "RPBE single point, with a search for lower electronic states, in the DFT code (150 atoms): 27 s on one H200.", "r²SCAN relaxations of forms, paths and saddles in the DFT code, 6 runs (107 to 108 atoms): 257 to 804 s each on 8 vCPUs (AMD EPYC 9755).", "PBEsol single point, with a search for lower electronic states, in the DFT code, 4 runs (107 to 108 atoms): 139 to 378 s each on 8 vCPUs (AMD EPYC, AMD EPYC 9755).", "RPBE single point, with a search for lower electronic states, in the DFT code, 4 runs (107 to 108 atoms): 259 to 386 s each on 8 vCPUs (AMD EPYC, AMD EPYC 9755)."]}